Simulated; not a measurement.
{"material": "Pnma GdScO₃(110) on R-3m B₆O(01-12)", "family": "junctions of semiconductors and insulators", "design": {"substrate": "B6O", "film": "GdScO3", "fit": 1}, "method": "One abrupt interface between two stoichiometric slabs in vacuum, at 0 K, with the film strained to the substrate. Each crystal was relaxed beforehand in r²SCAN+rVV10 in VASP. The learned potential PET-MAD ranked its faces and endings, and with D3 chose the arrangement, and but for a ferromagnet set the film's thinning and inner displacements and each slab's far face, which DFT holds as they are. r²SCAN+rVV10 in our DFT code (PAW, 480 eV, dipole correction) relaxed up to 6 Å on each side of the interface, and the same atoms of each slab alone, for up to three pairs of endings. The values are those of the pair with the highest work of separation less what its two cuts cost in the potential. Band edges are those of the unstrained bulk crystals in HSE06, plus any spin–orbit shift from r²SCAN in VASP, lined up by the atoms' potentials in each slab's middle, and followed to the interface along any field there.", "check_against_measurements": {"summary": "The valence offsets were compared with published measurements on 103 pairs, whatever face was measured, and the conduction offsets on 40, many of them derived from measured gaps. They were 0.91 and 0.93 eV off (root mean square). Half of the valence offsets were within 0.38 eV, but 19 missed by over 1 eV, and the worst by 3.9 eV. Sorted afterwards, those with a face that is said to be made neutral by a partly filled plane, or with a warning of a field, did no better than predicting no change, and those with a gap of over 6 eV were about 1.2 eV off. The work and the dipole are unchecked. About a fifth of the library was added after this comparison: most of its magnets, ordered alloys and semimetals, every crystal of over 24 atoms, and those with Pr, Nd or a noble gas.", "properties": {"valence offset": {"bar": "missed, with a mean error in a change of 0.92 eV, against a bar of 0.35 and 1.76 for predicting no change", "least_change_taken_as_resolved": "0.95 eV"}, "conduction offset": {"bar": "missed, with a mean error in a change of 0.70 eV, against a bar of 0.35 and 1.42 for predicting no change", "least_change_taken_as_resolved": "0.95 eV"}}}, "warnings": ["The 4f electrons of Gd are held in the core, as for a trivalent atom.", "Nothing tests whether the two crystals would react, or whether this interface could be grown. Other faces, endings or oxygen contents can give very different values."], "caution": "Some of these results are doubtful; see the notes after them.", "substrate": {"formula": "B6O", "space_group": "R-3m", "lattice_lengths_A": [5.373, 5.373, 12.259], "face": "(01-12)", "cells_in_the_ending": 1, "outer_planes_before_relaxing": "B₃, O at 0.6 Å, B₂ at 1.0 Å, B₂ at 1.5 Å", "hse06_gap_eV": 2.8, "spin_orbit_coupling_included": false, "bare_ionisation_energy_eV": 6.37, "bare_electron_affinity_eV": 3.56}, "film": {"formula": "GdScO3", "space_group": "Pnma", "lattice_lengths_A": [5.74, 7.91, 5.451], "face": "(110)", "cells_in_the_ending": 1, "outer_planes_before_relaxing": "Gd, O₂ at 0.4 Å, O at 0.9 Å, Sc₂ at 1.5 Å", "hse06_gap_eV": 6.28, "spin_orbit_coupling_included": true, "bare_ionisation_energy_eV": 5.75, "bare_electron_affinity_eV": -0.53}, "fit": "1 cell of GdScO₃(110) on 2 of B₆O(01-12), with [001] along [2-1-10], in 55.1 Å² and 220 atoms; the film is strained by +5.0% and −1.4% in the plane and −0.6% along its normal", "values": {"valence_offset_eV": -2.28, "conduction_offset_eV": 1.2, "work_of_separation_J_per_m2": 2.67, "shortest_distance_across_A": 1.44, "interface_dipole_eV": -2.9, "alignment": "straddling (type I), with the lower conduction edge in B₆O and the higher valence edge in B₆O"}, "standard_errors": {"work_of_separation_J_per_m2": 0.02, "valence_offset_eV": 0.17, "conduction_offset_eV": 0.17, "interface_dipole_eV": 0.65, "shortest_distance_across_A": 0.01}, "definitions": {"valence_offset_eV": "The film's valence edge less the substrate's.", "conduction_offset_eV": "The film's conduction edge less the substrate's.", "work_of_separation_J_per_m2": "The energy to part the interface into two relaxed slabs, with the film still strained.", "shortest_distance_across_A": "The shortest distance between an atom of the substrate and one of the film.", "interface_dipole_eV": "How far joining raises the film's levels against the substrate's, from where a common vacuum level puts them.", "standard_errors": "Rough allowances for tied endings, a field in a slab or charge in r²SCAN's bands. They aren't statistical, and leave out the method's own error."}, "search": ["the learned potential PET-MAD, with D3's dispersion, relaxed 32 placings of 2 pairs of endings, and has a work of separation of 3.16 J/m² for this one", "B₆O ends, before relaxing and in one cell of its face, in B₃, O at 0.6 Å, B₂ at 1.0 Å, B₂ at 1.5 Å", "GdScO₃ ends, before relaxing and in one cell of its face, in Gd, O₂ at 0.4 Å, O at 0.9 Å, Sc₂ at 1.5 Å", "the potential has no spin, and was given Y in place of Gd"], "other_endings": ["in the same DFT with GdScO₃ ending in O₂, GdO at 0.7 Å, Sc₂ at 1.4 Å, GdO at 2.1 Å, which ranks 0.05 J/m² behind: valence offset −2.62 eV, conduction offset +0.86 eV, dipole −1.59 eV and work of separation 2.70 J/m²", "another pair of endings ties with the first, in this ranking or in the potential's alone, so its values could have come first"], "bonding": "shortest distance across 1.44 Å (O–B, the film's atom first); contacts within 1.17 times their covalent radii and 0.7 Å of both atoms' shortest: O–B 5.4 per nm² at 1.44–1.45 Å, Gd–O 1.8 per nm² at 2.17 Å, Sc–O 1.8 per nm² at 2.33 Å, Sc–B 5.4 per nm² at 2.35–2.95 Å, Gd–B 1.8 per nm² at 2.65 Å", "structure": {"cell_A": [[0.0, 5.373, 0.0], [-10.261, 0.0, 0.0], [0.0, 0.0, 50.4]], "symbols": "B B B O B B B B B B O B B B B B B O B B B B B B O B B B B B B O B B B B B B O B B B B B B O B B B B B B O B B B B B B O B B B B B B O B B B B B B O B B B B B B O B B B B B B O B B B B B B O B B B B B B O B B B B B B O B B B B B B O B B B B B B O B B B B B B O B B B B B B O B B B Gd O O O Sc Sc O Gd O O O O Gd O Sc Sc O Gd O O O O Gd O Sc Sc O Gd O O O O Gd O Sc Sc O Gd O O O O Gd O Sc Sc O Gd O O O O Gd O Sc Sc O Gd O O O O Gd O Sc Sc O Gd O O O O Gd O Sc Sc O O O Gd", "substrate_atoms": 140, "positions_from_the_learned_potential_A": [[-4.26, 2.69, 6.91], [-2.88, 1.88, 7.17], [-2.88, 3.5, 7.17], [-5.01, 0.0, 7.48], [-4.39, 1.2, 7.83], [-4.39, 4.17, 7.83], [-1.82, 2.69, 8.27], [-0.18, 2.69, 8.3], [-2.81, 4.12, 8.77], [-2.81, 1.25, 8.77], [-2.19, 0.0, 9.22], [-4.35, 3.56, 9.54], [-4.35, 1.81, 9.53], [-2.84, 2.69, 9.78], [-1.47, 0.0, 10.52], [-5.08, 4.48, 10.75], [-5.08, 0.9, 10.75], [-2.13, 2.69, 11.1], [-1.49, 3.96, 11.54], [-1.49, 1.41, 11.54], [-4.15, 0.0, 11.98], [-2.47, 0.0, 12.01], [-5.12, 1.41, 12.45], [-5.12, 3.96, 12.45], [-4.5, 2.69, 12.9], [-1.53, 0.89, 13.24], [-1.53, 4.48, 13.24], [-0.02, 0.0, 13.49], [-3.79, 2.69, 14.2], [-2.27, 1.8, 14.45], [-2.27, 3.58, 14.45], [-4.44, 0.0, 14.8], [-3.81, 1.27, 15.24], [-3.81, 4.1, 15.24], [-1.34, 2.69, 15.68], [-4.78, 2.69, 15.71], [-2.31, 4.1, 16.15], [-2.31, 1.27, 16.15], [-1.69, 0.0, 16.6], [-3.85, 3.58, 16.94], [-3.85, 1.8, 16.94], [-2.33, 2.69, 17.19], [-0.98, 0.0, 17.91], [-4.59, 4.48, 18.16], [-4.59, 0.89, 18.16], [-1.62, 2.69, 18.5], [-1.0, 3.96, 18.95], [-1.0, 1.41, 18.95], [-3.66, 0.0, 19.39], [-1.97, 0.0, 19.42], [-4.63, 1.41, 19.86], [-4.63, 3.96, 19.86], [-4.03, 2.69, 20.31], [-1.05, 0.89, 20.62], [-1.06, 4.49, 20.63], [-4.66, 5.37, 20.89], [-3.34, 2.69, 21.61], [-1.82, 1.82, 21.76], [-1.83, 3.56, 21.79], [-3.97, 0.0, 22.22], [-3.33, 1.28, 22.63], [-3.35, 4.11, 22.68], [-0.83, 2.69, 22.93], [-4.28, 2.67, 23.21], [-1.79, 4.12, 23.42], [-1.76, 1.26, 23.39], [-1.11, 0.01, 23.67], [-3.27, 3.52, 24.45], [-3.18, 1.81, 24.24], [-1.64, 2.66, 24.46], [-9.39, 2.69, 6.91], [-8.01, 1.88, 7.17], [-8.01, 3.5, 7.17], [-10.14, 0.0, 7.48], [-9.52, 1.2, 7.83], [-9.52, 4.17, 7.83], [-6.95, 2.69, 8.27], [-5.31, 2.69, 8.3], [-7.94, 4.12, 8.77], [-7.94, 1.25, 8.77], [-7.32, 0.0, 9.22], [-9.48, 3.56, 9.54], [-9.48, 1.81, 9.53], [-7.97, 2.69, 9.78], [-6.6, 0.0, 10.52], [-10.21, 4.48, 10.75], [-10.21, 0.9, 10.75], [-7.26, 2.69, 11.1], [-6.62, 3.96, 11.54], [-6.62, 1.41, 11.54], [-9.28, 0.0, 11.98], [-7.6, 0.0, 12.01], [-10.25, 1.41, 12.45], [-10.25, 3.96, 12.45], [-9.63, 2.69, 12.9], [-6.66, 0.89, 13.24], [-6.66, 4.48, 13.24], [-5.15, 0.0, 13.49], [-8.92, 2.69, 14.2], [-7.4, 1.8, 14.45], [-7.4, 3.58, 14.45], [-9.57, 0.0, 14.8], [-8.94, 1.27, 15.24], [-8.94, 4.1, 15.24], [-6.47, 2.69, 15.68], [-9.91, 2.69, 15.71], [-7.44, 4.1, 16.15], [-7.44, 1.27, 16.15], [-6.82, 0.0, 16.6], [-8.98, 3.58, 16.94], [-8.98, 1.8, 16.94], [-7.46, 2.69, 17.19], [-6.11, 0.0, 17.91], [-9.72, 4.48, 18.16], [-9.72, 0.89, 18.16], [-6.75, 2.69, 18.5], [-6.13, 3.96, 18.95], [-6.13, 1.41, 18.95], [-8.79, 0.0, 19.39], [-7.1, 0.0, 19.42], [-9.76, 1.41, 19.86], [-9.76, 3.96, 19.86], [-9.12, 2.68, 20.31], [-6.17, 0.89, 20.66], [-6.17, 4.48, 20.66], [-9.79, 5.37, 20.89], [-8.39, 2.68, 21.63], [-6.87, 1.79, 21.91], [-6.87, 3.58, 21.9], [-9.05, 5.36, 22.18], [-8.43, 1.26, 22.64], [-8.43, 4.1, 22.66], [-5.96, 2.68, 23.2], [-9.43, 2.68, 23.09], [-6.95, 4.12, 23.62], [-6.93, 1.23, 23.64], [-6.45, 5.35, 24.22], [-8.49, 3.52, 24.36], [-8.51, 1.77, 24.34], [-7.06, 2.69, 24.56], [-2.34, 2.14, 43.49], [-4.35, 3.03, 43.39], [-2.54, 0.08, 43.29], [-0.19, 1.5, 42.98], [-0.72, 5.05, 42.29], [-5.8, 2.23, 42.3], [-1.95, 3.31, 41.74], [-3.88, 4.64, 41.65], [-9.23, 4.27, 41.54], [-7.4, 1.37, 41.33], [-6.02, 3.85, 41.22], [-4.4, 1.42, 41.09], [-9.53, 2.18, 41.07], [-1.38, 0.55, 40.64], [-2.47, 2.22, 40.03], [-7.64, 4.95, 40.33], [-3.72, 3.77, 39.57], [-5.81, 2.35, 39.27], [-0.59, 2.9, 39.26], [-9.11, 0.57, 39.11], [-7.85, 3.31, 38.95], [-6.11, 0.23, 38.77], [-0.9, 5.02, 38.67], [-3.0, 1.13, 38.4], [-4.2, 4.9, 37.89], [-9.33, 2.21, 37.89], [-5.38, 3.28, 37.3], [-7.44, 4.78, 37.04], [-2.3, 4.19, 36.99], [-0.61, 1.2, 36.81], [-9.57, 3.86, 36.66], [-7.84, 1.53, 36.49], [-2.72, 2.07, 36.43], [-4.78, 0.57, 36.18], [-5.97, 2.21, 35.59], [-0.84, 4.9, 35.58], [-7.16, 3.85, 34.99], [-9.21, 2.35, 34.74], [-4.1, 2.89, 34.68], [-2.37, 0.57, 34.51], [-1.07, 3.22, 34.36], [-9.64, 0.23, 34.18], [-4.5, 5.03, 34.13], [-6.56, 1.14, 33.87], [-7.74, 4.9, 33.28], [-2.61, 2.21, 33.28], [-8.92, 3.28, 32.68], [-0.72, 4.78, 32.43], [-5.84, 4.19, 32.38], [-4.15, 1.2, 32.19], [-2.85, 3.86, 32.05], [-1.11, 1.53, 31.88], [-6.26, 2.07, 31.82], [-8.32, 0.57, 31.56], [-9.51, 2.21, 30.97], [-4.38, 4.9, 30.97], [-0.44, 3.81, 30.41], [-2.54, 2.37, 30.21], [-7.65, 2.9, 30.01], [-5.88, 0.63, 29.96], [-4.58, 3.27, 29.74], [-2.85, 0.23, 29.61], [-7.89, 5.05, 29.5], [-9.96, 1.09, 29.29], [-1.03, 4.95, 28.84], [-6.05, 2.21, 28.56], [-2.17, 3.29, 28.2], [-4.14, 4.7, 27.81], [-9.35, 4.28, 27.52], [-7.57, 1.12, 27.67], [-6.29, 4.04, 27.59], [-4.5, 1.44, 27.43], [-9.55, 2.08, 27.37], [-1.46, 0.56, 27.1], [-2.79, 2.09, 26.64], [-7.43, 5.0, 26.24], [-3.54, 4.0, 25.76], [-0.93, 2.67, 25.71], [-9.02, 0.95, 25.42], [-0.37, 4.79, 25.62]], "relaxed_positions_A": [[-4.26, 2.69, 6.91], [-2.88, 1.88, 7.17], [-2.88, 3.5, 7.17], [-5.01, 0.0, 7.48], [-4.39, 1.2, 7.83], [-4.39, 4.17, 7.83], [-1.82, 2.69, 8.27], [-0.18, 2.69, 8.3], [-2.81, 4.12, 8.77], [-2.81, 1.25, 8.77], [-2.19, 0.0, 9.22], [-4.35, 3.56, 9.54], [-4.35, 1.81, 9.53], [-2.84, 2.69, 9.78], [-1.47, 0.0, 10.52], [-5.08, 4.48, 10.75], [-5.08, 0.9, 10.75], [-2.13, 2.69, 11.1], [-1.49, 3.96, 11.54], [-1.49, 1.41, 11.54], [-4.15, 0.0, 11.98], [-2.47, 0.0, 12.01], [-5.12, 1.41, 12.45], [-5.12, 3.96, 12.45], [-4.5, 2.69, 12.9], [-1.53, 0.89, 13.24], [-1.53, 4.48, 13.24], [-0.02, 0.0, 13.49], [-3.79, 2.69, 14.2], [-2.27, 1.8, 14.45], [-2.27, 3.58, 14.45], [-4.44, 0.0, 14.8], [-3.81, 1.27, 15.24], [-3.81, 4.1, 15.24], [-1.34, 2.69, 15.68], [-4.78, 2.69, 15.71], [-2.31, 4.1, 16.15], [-2.31, 1.27, 16.15], [-1.69, 0.0, 16.6], [-3.85, 3.58, 16.94], [-3.85, 1.8, 16.94], [-2.33, 2.69, 17.19], [-0.98, 0.0, 17.91], [-4.59, 4.48, 18.16], [-4.59, 0.89, 18.16], [-1.62, 2.69, 18.5], [-1.0, 3.96, 18.95], [-1.0, 1.41, 18.95], [-3.66, 0.0, 19.39], [-1.97, 0.0, 19.42], [-4.63, 1.41, 19.86], [-4.63, 3.96, 19.86], [-4.04, 2.69, 20.32], [-1.05, 0.89, 20.62], [-1.05, 4.49, 20.63], [-4.64, 5.37, 20.91], [-3.34, 2.69, 21.63], [-1.82, 1.81, 21.77], [-1.83, 3.56, 21.79], [-3.96, 0.0, 22.23], [-3.31, 1.28, 22.66], [-3.33, 4.11, 22.69], [-0.82, 2.68, 22.92], [-4.25, 2.67, 23.24], [-1.75, 4.13, 23.42], [-1.74, 1.26, 23.4], [-1.06, 0.01, 23.64], [-3.2, 3.55, 24.44], [-3.16, 1.76, 24.33], [-1.62, 2.66, 24.45], [-9.39, 2.69, 6.91], [-8.01, 1.88, 7.17], [-8.01, 3.5, 7.17], [-10.14, 0.0, 7.48], [-9.52, 1.2, 7.83], [-9.52, 4.17, 7.83], [-6.95, 2.69, 8.27], [-5.31, 2.69, 8.3], [-7.94, 4.12, 8.77], [-7.94, 1.25, 8.77], [-7.32, 0.0, 9.22], [-9.48, 3.56, 9.54], [-9.48, 1.81, 9.53], [-7.97, 2.69, 9.78], [-6.6, 0.0, 10.52], [-10.21, 4.48, 10.75], [-10.21, 0.9, 10.75], [-7.26, 2.69, 11.1], [-6.62, 3.96, 11.54], [-6.62, 1.41, 11.54], [-9.28, 0.0, 11.98], [-7.6, 0.0, 12.01], [-10.25, 1.41, 12.45], [-10.25, 3.96, 12.45], [-9.63, 2.69, 12.9], [-6.66, 0.89, 13.24], [-6.66, 4.48, 13.24], [-5.15, 0.0, 13.49], [-8.92, 2.69, 14.2], [-7.4, 1.8, 14.45], [-7.4, 3.58, 14.45], [-9.57, 0.0, 14.8], [-8.94, 1.27, 15.24], [-8.94, 4.1, 15.24], [-6.47, 2.69, 15.68], [-9.91, 2.69, 15.71], [-7.44, 4.1, 16.15], [-7.44, 1.27, 16.15], [-6.82, 0.0, 16.6], [-8.98, 3.58, 16.94], [-8.98, 1.8, 16.94], [-7.46, 2.69, 17.19], [-6.11, 0.0, 17.91], [-9.72, 4.48, 18.16], [-9.72, 0.89, 18.16], [-6.75, 2.69, 18.5], [-6.13, 3.96, 18.95], [-6.13, 1.41, 18.95], [-8.79, 0.0, 19.39], [-7.1, 0.0, 19.42], [-9.76, 1.41, 19.86], [-9.76, 3.96, 19.86], [-9.12, 2.68, 20.33], [-6.16, 0.88, 20.67], [-6.16, 4.48, 20.66], [-9.79, 5.37, 20.89], [-8.39, 2.67, 21.64], [-6.87, 1.78, 21.95], [-6.86, 3.57, 21.92], [-9.04, 5.35, 22.17], [-8.44, 1.23, 22.66], [-8.44, 4.09, 22.68], [-5.94, 2.67, 23.21], [-9.44, 2.65, 23.09], [-6.96, 4.1, 23.63], [-6.94, 1.18, 23.67], [-6.5, 5.33, 24.28], [-8.47, 3.48, 24.34], [-8.56, 1.73, 24.35], [-7.1, 2.66, 24.52], [-2.33, 2.22, 43.59], [-4.35, 3.11, 43.48], [-2.54, 0.15, 43.38], [-0.19, 1.57, 43.07], [-0.72, 5.13, 42.39], [-5.8, 2.31, 42.4], [-1.95, 3.38, 41.84], [-3.88, 4.71, 41.75], [-9.23, 4.35, 41.63], [-7.4, 1.45, 41.42], [-6.02, 3.92, 41.32], [-4.4, 1.49, 41.19], [-9.53, 2.25, 41.17], [-1.38, 0.63, 40.74], [-2.47, 2.29, 40.12], [-7.64, 5.03, 40.43], [-3.72, 3.85, 39.67], [-5.81, 2.43, 39.37], [-0.59, 2.97, 39.36], [-9.11, 0.65, 39.21], [-7.85, 3.39, 39.05], [-6.11, 0.3, 38.87], [-0.9, 5.1, 38.77], [-3.0, 1.2, 38.5], [-4.2, 4.97, 37.99], [-9.33, 2.29, 37.99], [-5.38, 3.35, 37.4], [-7.44, 4.85, 37.14], [-2.3, 4.27, 37.09], [-0.61, 1.28, 36.9], [-9.57, 3.94, 36.76], [-7.83, 1.61, 36.59], [-2.72, 2.15, 36.53], [-4.78, 0.65, 36.28], [-5.97, 2.29, 35.68], [-0.84, 4.97, 35.68], [-7.16, 3.93, 35.09], [-9.21, 2.43, 34.84], [-4.1, 2.97, 34.78], [-2.37, 0.64, 34.6], [-1.07, 3.3, 34.46], [-9.64, 0.31, 34.28], [-4.5, 5.1, 34.22], [-6.56, 1.22, 33.97], [-7.74, 4.97, 33.37], [-2.61, 2.29, 33.37], [-8.92, 3.35, 32.78], [-0.72, 4.85, 32.52], [-5.84, 4.27, 32.47], [-4.15, 1.28, 32.29], [-2.85, 3.94, 32.14], [-1.11, 1.61, 31.97], [-6.26, 2.15, 31.91], [-8.32, 0.65, 31.66], [-9.51, 2.29, 31.07], [-4.38, 4.97, 31.06], [-0.4, 3.88, 30.49], [-2.54, 2.44, 30.24], [-7.66, 2.96, 30.08], [-5.87, 0.7, 30.03], [-4.61, 3.36, 29.82], [-2.85, 0.26, 29.75], [-7.92, 5.13, 29.58], [-9.97, 1.17, 29.39], [-1.04, 5.02, 28.95], [-6.08, 2.3, 28.64], [-2.1, 3.4, 28.23], [-4.13, 4.8, 27.86], [-9.37, 4.39, 27.52], [-7.59, 1.23, 27.7], [-6.32, 4.13, 27.62], [-4.5, 1.58, 27.56], [-9.65, 2.15, 27.4], [-1.54, 0.71, 27.29], [-2.84, 2.17, 26.63], [-7.54, 5.09, 26.35], [-3.43, 4.06, 25.78], [-0.92, 2.68, 25.72], [-9.08, 0.93, 25.43], [-0.65, 4.88, 25.71]], "largest_force_eV_per_A": 0.056}, "notes_on_the_results": {"known_limit": "An outer plane is only partly filled on GdScO₃(110) (which keeps O₂ of a plane of GdO₄). Such a face's bare levels may be far from a real surface's, and so may the line-up where the crystals hardly bond. The comparison with measurements didn't count these among its partly filled polar planes. Where our DFT code holds a lanthanide's 4f shell in the core, it uses pslibrary's PAW files with an added f projector. That projector was set by agreement with VASP, so a repeat in VASP isn't wholly independent. Where a line on other endings gives only their values, their warnings weren't printed. Such an ending may have a field, charge in its bands, next to no gap or rearranged atoms, as about half of those in a test of junctions did.", "warnings": ["In the slab of GdScO₃, the elements' potentials have shifted from the bulk's by amounts that differ by 0.30 eV, and their mean places its edges."]}, "run_times": ["structure search with the learned potential PET-MAD and D3 (220 atoms): 816 s on 16 vCPUs (AMD EPYC).", "r²SCAN+rVV10 potentials and edges of a bulk crystal in our DFT code (14 atoms): 4 s on 16 vCPUs (AMD EPYC).", "HSE06 band edges of a bulk crystal in our DFT code (14 atoms): 8 s on 16 vCPUs (Intel Xeon).", "r²SCAN+rVV10 potentials and edges of a bulk crystal in our DFT code (20 atoms): 10 s on 16 vCPUs (AMD EPYC).", "HSE06 band edges of a bulk crystal in our DFT code (20 atoms): 62 s on 60 vCPUs (AMD EPYC).", "r²SCAN+rVV10 relaxation of a slab in our DFT code, 4 runs (80 to 220 atoms): 295 to 3,002 s each on 16 vCPUs (AMD EPYC, Intel Xeon).", "r²SCAN+rVV10 single point of a slab in our DFT code, 4 runs (80 to 220 atoms): 70 to 686 s each on 16 vCPUs (AMD EPYC, Intel Xeon).", "r²SCAN+rVV10 relaxation of a slab in our DFT code (140 atoms): 94 s on 16 vCPUs (AMD EPYC).", "r²SCAN+rVV10 single point of a slab in our DFT code (140 atoms): 20 s on 16 vCPUs (AMD EPYC)."]}